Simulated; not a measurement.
{"material": "perovskite CaTiO₃ with 2 K for Ca and 2 Ta for Ti in 8 formula units, with its cations in a quasi-random order, stress-free", "wanted": "its energy against competing phases", "series": ["perovskite ATiO₃ with 2 K for A and 2 Ta for Ti in 8 formula units, with its cations in a quasi-random order, stress-free: A changes", "perovskite CaTiO₃ with n times 1 K for Ca and 1 Ta for Ti, with its cations in a quasi-random order, stress-free: the share changes", "perovskite CaTiO₃ with 2 M for Ca and 2 Ta for Ti in 8 formula units, with its cations in a quasi-random order, stress-free: M changes", "perovskite CaTiO₃ with 2 K for Ca and 2 M for Ti in 8 formula units, with its cations in a quasi-random order, stress-free: M changes", "perovskite CaTiO₃ with 2 K for Ca in 8 formula units, made neutral, with its cations in a quasi-random order, stress-free: what makes it neutral changes"], "method": "Plane-wave PAW DFT in VASP 6.6.1 (a patched build, r10), at 0 K and without spin, in a neutral periodic cell, Ca₆K₂Ti₆Ta₂O₂₄. It has a cutoff of 600 eV, mostly the GW potentials, a correction for Pulay stress, and 8 k-points, moved a quarter of a step off Γ. Its cations' order is the one in that cell whose pair correlations are nearest to a random alloy's. The learned potential PET-MAD searched for distortions from 34 shaken starts, and PBEsol relaxed its lowest 2 minima and went on from the lowest. As the cell repeats, its added K and Ta atoms form endless rows of sites under 4 Å apart. Each functional relaxed the atoms and the lattice itself, and went on downhill wherever a vibration at Γ was unstable, alone or with a strain, whose stiffness was taken from the learned potential. So only distortions with this cell's period were tried. Each other phase has its own search and relaxations, in a cell and on a k-mesh of its own. HSE06's energies are for the r²SCAN+rVV10 structures, as PBEsol's on a fine k-mesh plus the hybrid's change from it on a coarse one.", "definitions": "A formula unit is that of the undoped host, CaTiO₃, with its share of any added or missing atoms. Energies have no zero-point or thermal part, and no surfaces. A cell's framework is the bonds of the cations on Ti's sites, up to 1.3 times each one's mean length. The cell counts as its phase while it keeps most of the ideal framework's bonds, gains few others, and keeps roughly its shape, so it may be tilted, distorted, or rebuilt around a dopant. Coordinations are Hoppe's effective ones. Other compounds of these elements, which weren't tried, may lie lower.", "known_errors": ["These energies have no check against measurements for such oxides.", "In four cases, finer k-meshes moved these energies by up to 1.5 meV per formula unit (6% of that difference), and HSE06's by up to 4 meV (1% of that one).", "A doped cell is one arrangement, and not an average over them. So the arrangement, and the cell's shape, can decide the sign of a change, and of a trend with the share.", "The learned potential slightly favours polar forms. Of the first 135 cells that were searched again from another seed, two ended lower, by 1 and 4 meV per formula unit. "], "a_formula_unit_could_split_into": {"perovskite CaTiO₃": 0.75, "perovskite KTaO₃": 0.25}, "its energy over the compounds into which it could split, in meV per formula unit": {"r²SCAN+rVV10": 113.4, "PBEsol": 110.0, "LDA": 125.9, "HSE06": 99.2, "methods_agree_on_the_sign": "yes"}, "each_phase_in_r²SCAN+rVV10": {"perovskite": {"space_group": "Cc", "a_b_c_A": [3.878, 3.859, 3.859], "volume_per_formula_unit_A3": 57.75, "mean_bond_A_and_coordination": {"K": [2.768, 10.6], "Ca": [2.491, 8.0], "Ti": [1.942, 5.6], "Ta": [1.975, 5.9]}, "framework's_bonds": {"ideal": 48, "lost": 0, "new": 0}, "largest_shift_from_an_ideal_site_A": 0.5, "HSE06_gap_eV": 3.91}, "perovskite CaTiO₃": {"space_group": "Pnma", "a_b_c_A": [3.813, 3.813, 3.802], "volume_per_formula_unit_A3": 55.25, "mean_bond_A_and_coordination": {"Ca": [2.462, 7.7], "Ti": [1.953, 6.0]}, "framework's_bonds": {"ideal": 24, "lost": 0, "new": 0}, "largest_shift_from_an_ideal_site_A": 0.44, "HSE06_gap_eV": 3.97}, "perovskite KTaO₃": {"space_group": "Pm-3m", "a_b_c_A": [3.982, 3.982, 3.982], "volume_per_formula_unit_A3": 63.14, "mean_bond_A_and_coordination": {"K": [2.816, 12.0], "Ta": [1.991, 6.0]}, "framework's_bonds": {"ideal": 24, "lost": 0, "new": 0}, "largest_shift_from_an_ideal_site_A": 0.0, "HSE06_gap_eV": 3.58}}, "run_times": ["a search with the learned potential PET-MAD, 3 runs (20 to 40 atoms): 93 to 193 s each on 16 vCPUs (AMD EPYC).", "PBEsol relaxation in VASP, 3 runs (40 atoms): 264 to 530 s each on 32 vCPUs (AMD EPYC, Intel Xeon).", "PBEsol forces on displaced atoms in VASP, 7 runs (40 atoms): 1,172 to 2,023 s each on 32 vCPUs (AMD EPYC, Intel Xeon).", "r²SCAN+rVV10 relaxation in VASP (40 atoms): 885 s on 32 vCPUs (Intel Xeon).", "PBEsol permittivity and Born charges by perturbation theory in VASP, 2 runs (40 atoms): 1,377 to 1,672 s each on 32 vCPUs (AMD EPYC).", "r²SCAN+rVV10 forces on displaced atoms in VASP, 4 runs (40 atoms): 703 to 1,060 s each on 32 vCPUs (AMD EPYC).", "r²SCAN+rVV10 relaxation under constant forces in VASP, 4 runs (40 atoms): 713 to 1,713 s each on 32 vCPUs (AMD EPYC, Intel Xeon).", "r²SCAN+rVV10 levels on a fine mesh in VASP (40 atoms): 855 s on 32 vCPUs (AMD EPYC).", "PBEsol relaxation under constant forces in VASP, 2 runs (40 atoms): 450 to 683 s each on 32 vCPUs (AMD EPYC).", "PBEsol levels on a fine mesh in VASP, 2 runs (40 atoms): 678 to 780 s each on 32 vCPUs (AMD EPYC).", "LDA relaxation in VASP (40 atoms): 482 s on 32 vCPUs (Intel Xeon).", "LDA forces on displaced atoms in VASP, 3 runs (40 atoms): 507 to 981 s each on 32 vCPUs (AMD EPYC).", "LDA permittivity and Born charges by perturbation theory in VASP (40 atoms): 2,232 s on 32 vCPUs (AMD EPYC).", "LDA relaxation under constant forces in VASP, 2 runs (40 atoms): 272 to 407 s each on 32 vCPUs (AMD EPYC, Intel Xeon).", "LDA levels on a fine mesh in VASP (40 atoms): 777 s on 32 vCPUs (AMD EPYC).", "HSE06 single point in VASP, 3 runs (20 to 40 atoms): 420 to 2,800 s each on 32 vCPUs (AMD EPYC).", "dielectric-dependent hybrid single point in VASP (40 atoms): 1,214 s on 32 vCPUs (AMD EPYC).", "PBEsol relaxation in VASP, 4 runs (20 atoms): 103 to 516 s each on 16 vCPUs (AMD EPYC, Intel Xeon).", "PBEsol forces on displaced atoms in VASP, 3 runs (20 atoms): 520 to 636 s each on 16 vCPUs (AMD EPYC).", "r²SCAN+rVV10 relaxation in VASP, 2 runs (20 atoms): 527 to 630 s each on 16 vCPUs (AMD EPYC, Intel Xeon).", "PBEsol permittivity and Born charges by perturbation theory in VASP, 2 runs (20 atoms): 509 to 872 s each on 16 vCPUs (AMD EPYC).", "r²SCAN+rVV10 forces on displaced atoms in VASP, 5 runs (20 atoms): 498 to 1,066 s each on 16 vCPUs (AMD EPYC, Intel Xeon).", "LDA relaxation in VASP, 2 runs (20 atoms): 141 to 279 s each on 16 vCPUs (AMD EPYC).", "LDA forces on displaced atoms in VASP, 4 runs (20 atoms): 144 to 623 s each on 16 vCPUs (AMD EPYC).", "PBEsol levels on a fine mesh in VASP, 2 runs (20 atoms): 107 to 189 s each on 16 vCPUs (AMD EPYC, Intel Xeon)."]}